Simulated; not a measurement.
{"series": "In clusters on hydroxylated monoclinic HfO₂(-111), with 2.3 terminal OH and 2.3 bridging OH per nm²", "what_changes": "the number of atoms", "about": "These values are gathered from the members' own records, and the series may have further members that aren't given here. A pair of members is compared in the methods that have both. The methods disagree on it if two put it in opposite orders, each by more than any stated margin, and it's otherwise too close to tell if one is within that margin. Signs are counted likewise. A percentage is null where the mean size is within the margin. Agreement between methods doesn't show that they're right.", "quantities": [{"quantity": "binding of the last atom, against a lone adatom, in eV", "methods_and_checks": ["Slab DFT in our DFT code, on the lowest flat and heaped clusters that a search with learned potentials and DFT found. Each semilocal method relaxed those, and any hybrid's or VASP's values are single points. A positive binding is a gain. One that breaks or much stretches a bond of the slab counts as reacted, and is used only where no other was found, or where most clusters react. A cluster is heaped if an atom sits on top of others, or stands over 1.2 Å above one and clearly further from the slab, so an upright one counts. Any other is called flat, and can be tilted, puckered or even three-dimensional. Either may be a saddle. This method missed our own marks against measurements. In r²SCAN+rVV10, dimers' binding on metals had a median error of 47% (0.09 eV; always guessing the measured median gives 34%), too strong in 6 of 14, with the right sign in 10 of 11 changes over 0.1 eV. Lone atoms' binding, nearly all on metals, had a median error of 26% (0.53 eV; always guessing the measured median gives 15%), too strong in 21 of 26, with the right sign in 48 of 62 changes over 0.1 eV. Whether the flat cluster of six is the lower gave the observed wetting in 50 of 59 pairs, and wrongly said 'wets' in 9 and 'does not wet' in 0, while guessing that metals alone are wetted gets 50. No nitride, silica or passivated face was among these. The search can miss a form's lowest cluster, and the slab, its mesh or a sheet's cell can be too small. A search of twice the effort from another seed, on 25 random pairs whose surface mostly stays intact, ended over 0.1 eV lower for 8 of 129 structures and as much higher for 1 (by at most 1.2 eV, or 11% of that one's binding against free atoms). It found 6 forms that the first hadn't, and missed 3. With a denser mesh (and a metal one layer thicker) or a wider sheet, the binding per atom of 12 clusters of four against free atoms moved by at most 0.09 eV (2%). Heaped less flat moved by at most 0.11 eV (10% of its mean size), but for one case whose new search missed the lowest heap, by 2.0 eV."], "members": [{"member": "2 atoms", "r²SCAN+rVV10": 0.24, "PBEsol": 0.48, "rev-vdW-DF2": 0.38, "HSE06+D3(BJ)": 0.32}, {"member": "3 atoms", "r²SCAN+rVV10": 0.4, "PBEsol": 0.45, "rev-vdW-DF2": 0.31}, {"member": "4 atoms", "r²SCAN+rVV10": 0.36, "PBEsol": 0.7, "rev-vdW-DF2": 0.5}, {"member": "5 atoms", "note": "Its flat form's atoms differ in height by 1.2 Å, so that form isn't a level layer.", "r²SCAN+rVV10": 0.76, "PBEsol": 0.72, "rev-vdW-DF2": 0.63}, {"member": "6 atoms", "note": "Its flat form's atoms differ in height by 1.1 Å, so that form isn't a level layer.", "r²SCAN+rVV10": 0.54, "PBEsol": 0.86, "rev-vdW-DF2": 0.7}], "agreement": {"margin": 0.05, "all methods": {"on_each_member's_sign": {"agree": 5, "disagree": 0}, "on_each_pair's_order": {"agree": 6, "disagree": 2, "too_close_to_tell": 2}}, "PBEsol against r²SCAN+rVV10": {"on_each_member's_sign": {"agree": 5, "disagree": 0}, "on_each_pair's_order": {"agree": 6, "disagree": 1, "too_close_to_tell": 3}, "mean_difference": 0.182, "mean_absolute_difference_as_percent_of_the_mean_size": 43.0, "mean_absolute_difference_in_changes_between_members_as_percent_of_their_mean_size": 84.4}, "rev-vdW-DF2 against r²SCAN+rVV10": {"on_each_member's_sign": {"agree": 5, "disagree": 0}, "on_each_pair's_order": {"agree": 7, "disagree": 2, "too_close_to_tell": 1}, "mean_difference": 0.044, "mean_absolute_difference_as_percent_of_the_mean_size": 28.7, "mean_absolute_difference_in_changes_between_members_as_percent_of_their_mean_size": 66.4}}}, {"quantity": "heaped less flat, for the whole cluster (positive if flat is lower), in eV", "methods_and_checks": ["Slab DFT in our DFT code, on the lowest flat and heaped clusters that a search with learned potentials and DFT found. Each semilocal method relaxed those, and any hybrid's or VASP's values are single points. A positive binding is a gain. One that breaks or much stretches a bond of the slab counts as reacted, and is used only where no other was found, or where most clusters react. A cluster is heaped if an atom sits on top of others, or stands over 1.2 Å above one and clearly further from the slab, so an upright one counts. Any other is called flat, and can be tilted, puckered or even three-dimensional. Either may be a saddle. This method missed our own marks against measurements. In r²SCAN+rVV10, dimers' binding on metals had a median error of 47% (0.09 eV; always guessing the measured median gives 34%), too strong in 6 of 14, with the right sign in 10 of 11 changes over 0.1 eV. Lone atoms' binding, nearly all on metals, had a median error of 26% (0.53 eV; always guessing the measured median gives 15%), too strong in 21 of 26, with the right sign in 48 of 62 changes over 0.1 eV. Whether the flat cluster of six is the lower gave the observed wetting in 50 of 59 pairs, and wrongly said 'wets' in 9 and 'does not wet' in 0, while guessing that metals alone are wetted gets 50. No nitride, silica or passivated face was among these. The search can miss a form's lowest cluster, and the slab, its mesh or a sheet's cell can be too small. A search of twice the effort from another seed, on 25 random pairs whose surface mostly stays intact, ended over 0.1 eV lower for 8 of 129 structures and as much higher for 1 (by at most 1.2 eV, or 11% of that one's binding against free atoms). It found 6 forms that the first hadn't, and missed 3. With a denser mesh (and a metal one layer thicker) or a wider sheet, the binding per atom of 12 clusters of four against free atoms moved by at most 0.09 eV (2%). Heaped less flat moved by at most 0.11 eV (10% of its mean size), but for one case whose new search missed the lowest heap, by 2.0 eV."], "members": [{"member": "3 atoms", "r²SCAN+rVV10": 0.34, "PBEsol": 0.22, "rev-vdW-DF2": 0.23}, {"member": "4 atoms", "r²SCAN+rVV10": -0.02, "PBEsol": -0.02, "rev-vdW-DF2": 0.02, "HSE06+D3(BJ)": -0.04}, {"member": "5 atoms", "note": "Its flat form's atoms differ in height by 1.2 Å, so that form isn't a level layer.", "r²SCAN+rVV10": -0.29, "PBEsol": -0.14, "rev-vdW-DF2": -0.21}, {"member": "6 atoms", "note": "Its flat form's atoms differ in height by 1.1 Å, so that form isn't a level layer.", "r²SCAN+rVV10": -0.44, "PBEsol": -0.45, "rev-vdW-DF2": -0.48, "HSE06+D3(BJ)": -0.41}], "agreement": {"margin": 0.05, "all methods": {"on_each_member's_sign": {"agree": 3, "disagree": 0, "too_close_to_tell": 1}, "on_each_pair's_order": {"agree": 6, "disagree": 0}}, "PBEsol against r²SCAN+rVV10": {"on_each_member's_sign": {"agree": 3, "disagree": 0, "too_close_to_tell": 1}, "on_each_pair's_order": {"agree": 6, "disagree": 0}, "mean_difference": 0.005, "mean_absolute_difference_as_percent_of_the_mean_size": 25.7, "mean_absolute_difference_in_changes_between_members_as_percent_of_their_mean_size": 31.4}, "rev-vdW-DF2 against r²SCAN+rVV10": {"on_each_member's_sign": {"agree": 3, "disagree": 0, "too_close_to_tell": 1}, "on_each_pair's_order": {"agree": 6, "disagree": 0}, "mean_difference": -0.0075, "mean_absolute_difference_as_percent_of_the_mean_size": 24.8, "mean_absolute_difference_in_changes_between_members_as_percent_of_their_mean_size": 24.9}, "HSE06+D3(BJ) against r²SCAN+rVV10": {"on_each_member's_sign": {"agree": 1, "disagree": 0, "too_close_to_tell": 1}, "on_each_pair's_order": {"agree": 1, "disagree": 0}, "mean_difference": 0.005, "mean_absolute_difference_as_percent_of_the_mean_size": 10.9, "mean_absolute_difference_in_changes_between_members_as_percent_of_their_mean_size": 11.9}}}]}